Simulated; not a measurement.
{"formula": "V4Cr", "space_group": "R-3m", "property": "magnetic ordering temperature, exchange couplings and magnons", "method": {"name": "r²SCAN linear response, with a classical Monte Carlo", "program": "The DFT code and UppASD 6.0.2"}, "notes": ["The spins are turned slightly, with all the electrons free to relax, and the energy is mapped on E = −Σ J e·e over pairs of unit vectors, so a positive J favours parallel spins.", "The Curie–Weiss temperature is much rougher than an ordering temperature, and can have the wrong sign where couplings compete.", "A coupling's neighbours are the number of such pairs that an atom of its first site has, on average.", "An element's sites are numbered as they come in the structure."], "caution": "Some of these results are doubtful; see the notes after them.", "structure": {"cell": {"a": 4.199, "c": 12.702}, "sites": [["V", "6c", 0, 0, 0.1937], ["V", "6c", 0, 0, 0.398], ["Cr", "3a", 0, 0, 0]], "relaxed_in": "r²SCAN", "starting_structure": "a guess, made by putting other elements into another crystal's structure, and relaxing or resizing it with learned potentials"}, "values": {"curie_temperature_K": 136, "mean_field_temperature_K": 248, "curie_weiss_temperature_K": -202, "model_keeps_the_order": true, "magnon_bandwidth_meV": 188, "mean_spins_with_what_they_induce_μB": {"V1": 0.54, "V2": 0.64, "Cr": 0.84}, "chief_couplings": [{"pair": "V1–Cr", "distance_Å": 2.46, "neighbours": 1, "spins": "opposed", "J_meV": -18.9}, {"pair": "V1–Cr", "distance_Å": 4.87, "neighbours": 6, "spins": "opposed", "J_meV": 1.2}, {"pair": "V1–V1", "distance_Å": 2.52, "neighbours": 3, "spins": "parallel", "J_meV": 0.8}, {"pair": "V2–Cr", "distance_Å": 2.56, "neighbours": 3, "spins": "opposed", "J_meV": -17.2}, {"pair": "V2–V2", "distance_Å": 2.59, "neighbours": 1, "spins": "parallel", "J_meV": 0.38}, {"pair": "V2–V2", "distance_Å": 2.93, "neighbours": 3, "spins": "parallel", "J_meV": -4.0}, {"pair": "V1–V2", "distance_Å": 2.6, "neighbours": 1, "spins": "parallel", "J_meV": -1.9}, {"pair": "V1–V2", "distance_Å": 2.6, "neighbours": 3, "spins": "parallel", "J_meV": -1.0}, {"pair": "V1–V2", "distance_Å": 2.93, "neighbours": 3, "spins": "parallel", "J_meV": -2.7}, {"pair": "V1–V2", "distance_Å": 4.94, "neighbours": 3, "spins": "parallel", "J_meV": 1.4}, {"pair": "V1–V2", "distance_Å": 4.94, "neighbours": 6, "spins": "parallel", "J_meV": 0.7}, {"pair": "Cr–Cr", "distance_Å": 4.88, "neighbours": 6, "spins": "parallel", "J_meV": -2.1}]}, "ground_state": {"method": "r²SCAN", "program": "dft", "energy_above_hull_meV_per_atom": null, "magnetic_order": "ferrimagnetic", "kind_of_order_is_decided_in_this_method": false}, "notes_on_the_results": {"notes": ["In this calculation it is a metal.", "All of one atom's couplings add up to: V1 +22.7, V2 +50.9, Cr +96.3 meV. In such a sum each counts as positive where it favours this order. The model fades them out between 12 and 24 Å, and each sum is of the faded ones, though the chief couplings are given whole. Couplings that aren't listed change these sums markedly. In the model, parallel spins lie 43 meV per spin above this order, with the structure held.", "In the model this order is stable against every small turn, so no spiral, canting or other order lies lower. But the DFT code, with all the couplings that its k-mesh gives and none faded out, warned that the order is unstable. So it is doubtful that the order holds, though the model keeps it.", "Moments this small change their size as they turn, which the model leaves out, so the temperatures may be wrong by a factor of two or more. Couplings that oppose this order cancel 54% of those that favour it. The Monte Carlo's figure is sensitive to errors in that share. In a ferrimagnet the Curie–Weiss temperature describes only the susceptibility far above the transition, and says little about the transition itself.", "The magnons are from linear spin-wave theory without anisotropy, and the stiffness D of ħω = Dq² is 228 meV Å², the geometric mean of three principal values that run from 150 to 550. That is an exchange stiffness A of 2.2 pJ/m. But the long waves depend too much on distant couplings for that to be given as a value. The higher magnons would be broadened by the electrons' spin flips. The model holds these small moments at a fixed size, so its magnons may be far off.", "The response is on a k-mesh of 1,600 points, with a smearing of 0.1 eV.", "A metal's distant couplings converge slowly. In our test on 142 metals of up to 16 atoms, by the force theorem, a k-mesh 1.5 times as fine, with the couplings faded out by 36 Å, changed the mean-field temperature by a median 1%. It changed those stiffnesses and magnon speeds that we would give as values by a median 3%, and one in ten by over 14%, and it reversed the order's stability against small turns in 9 of the metals.", "The remaining notes are on the crystal's structure and ground state.", "The energy above the hull isn't given, since it didn't pass our checks.", "The magnetic order is undecided, since the lowest states are too close to rank with confidence. DFT often gives a metal weak moments that the real one lacks, so this one's may not be real."]}, "run_times": {"this_property": ["r²SCAN single point (5 atoms, 245 k-points, spin-polarised, light settings): 8 s on 4 vCPUs (AMD EPYC).", "r²SCAN single point with exchange couplings (5 atoms, 1,600 k-points, spin-polarised): 7.5 min on 8 vCPUs (Intel Xeon).", "UppASD, classical Heisenberg Monte Carlo temperature scan with the model's ground state and spin waves (5 spins and 11,301 couplings per cell, supercells of some thousands of spins): 23 min on 4 vCPUs (AMD EPYC).", "Together these used 2.6 vCPU-hours."]}}